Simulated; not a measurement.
{"formula": "Ca5SbP2", "space_group": "I4/mcm", "property": "magnetic ground state among collinear orders", "method": {"name": "r²SCAN+rVV10", "program": "dft", "known_error": "On insulators without a U in our tests, it told rightly whether a magnet has a net moment or is an antiferromagnet in 124 of 135, missed measured ordered moments by 0.4 μB on average, and gave an order to 9 of 22 that really have none. Its competing phases and elements may have used any of our builds. Put on one zero, their energies agreed within 0.13 meV per atom in nine of ten, but about one magnetic run in fifty ended in another state."}, "notes": ["The moments are spins alone, and a site's is that within a sphere whose radius is about 0.4 of its atom's shortest bond.", "A label such as Ca2 counts that element's sites, in the structure's order.", "The values leave out spin–orbit coupling."], "caution": "Some of these results are doubtful; see the notes after them.", "values": {"magnetic_order": "antiferromagnetic", "kind_of_order_is_decided_in_this_method": true, "net_moment_μB_per_formula_unit": 0.0, "site_moments_μB": {"Ca2": [0.04, -0.04], "P": [0.01, -0.01]}, "list_of_orders": [{"order": "the ground state's order (spins opposed in none of the Ca2–Ca2 pairs at 3.59 Å and half at 3.90 Å)", "energy_meV_per_magnetic_atom": -6.5}, {"order": "spins opposed in half of the Ca2–Ca2 pairs at 3.59 Å and half at 3.90 Å", "energy_meV_per_magnetic_atom": -4.3}, {"order": "spins opposed in all of the Ca2–Ca2 pairs at 3.59 Å and none at 3.90 Å", "energy_meV_per_magnetic_atom": -2.5}, {"order": "spins opposed in all of the Ca2–Ca2 pairs at 3.59 Å and all at 3.90 Å", "energy_meV_per_magnetic_atom": -1.9}, {"order": "parallel spins", "energy_meV_per_magnetic_atom": 0}]}, "structure": {"cell": {"a": 7.919, "c": 13.588}, "sites": [["Ca", "4c", 0, 0, 0], ["Ca", "16l", 0.1508, 0.6508, 0.1322], ["Sb", "4a", 0, 0, 0.25], ["P", "8h", 0.3423, 0.8423, 0]], "relaxed_in": "r²SCAN+rVV10", "starting_structure": "a guess, made by putting other elements into another crystal's structure, and relaxing or resizing it with learned potentials"}, "ground_state": {"method": "r²SCAN+rVV10", "program": "dft", "energy_above_hull_meV_per_atom": 0}, "notes_on_the_results": {"notes": ["By their coarse meshes of k-points, the list's energies can be several meV off.", "Spins are parallel out to 3.59 Å, and opposed in half of the Ca2–Ca2 pairs at 3.90 Å and in none at 3.99 Å. Each spin is spread over several atoms or lies between them. The spin density's absolute value adds up to 0.90 μB per formula unit, and the moments within atomic spheres, without their signs, to 0.17. The state that counts as parallel spins has a net moment of 1.00 μB per formula unit.", "This is the lowest state found from 18 collinear starts. The list's distances and energies, per magnetic atom, are from rougher runs with fewer k-points, on the structure relaxed from parallel spins. With the full k-points, and relaxed only where that promised a gain, this state lies 6.5 meV per magnetic atom below parallel spins. Relaxing this order promised next to no gain, so its structure is the one to which the parallel start relaxed. Most of the moment lies outside the spheres of the atoms that count as magnetic, so these energies aren't couplings between those atoms' spins. The list leaves out the starts that lost their opposed spins, or that were compared only on other k-points, and some higher states. The atoms that count as magnetic here are 4/5 of the Ca."]}}